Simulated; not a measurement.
{"reaction": "Ir(cod)Cp + SiH4 → Ir(SiH3)(cod) + CpH", "what": "Silylation in the gas: the SiH3 of SiH4 takes the place of Cp on Ir, and that leaves with its H.", "abbreviations": {"cod": "1,5-cyclooctadiene, C8H12", "CpH": "cyclopentadiene, C5H6", "Cp": "cyclopentadienyl, C5H5"}, "about": "One reaction of two uncharged molecules in the gas. The first is a precursor for atomic layer or chemical vapour deposition, a fragment of one or the product of its earlier exchanges, and the other a co-reactant, etchant, by-product or radical that it may meet. Such reactions run where doses overlap, and are only analogues of those on a surface. The reaction was listed by rule, so the same pair may react faster in another way, and its molecules may never have been made. Each is taken as a monomer, though some, such as BH3 and many of Al's, dimerise. Formulas show which atoms are joined, and no multiple bonds.", "method": {"program": "PySCF 2.15.1, in Gaussian basis sets with density fitting. Elements beyond Kr have scalar-relativistic core potentials, and lighter ones no relativity.", "search": "The learned potential OrbMol-v2 searched each molecule's shapes, conformers and spins. It sought the path from random guesses with the bonds half made, and by drawing the free molecules together, and followed each saddle down on both sides. Isomers of one complex are taken to interconvert freely.", "structures": "The lowest few forms of each molecule and the lowest path's saddles were relaxed in ωB97X-D3(BJ), in def2-TZVP with def2-SVP on C and H. So were that path's intermediates, and the reactants' complex and the deepest one where the potential binds them by over 34 kJ/mol, in one whole spin. That functional also gave the harmonic vibrations (by finite differences), the dipoles, the Mayer bond orders and the Hirshfeld charges, whose free atoms are spherical, spin-restricted Hartree–Fock ones.", "energies": "Single points on those structures in def2-TZVPD, with no counterpoise correction. ωB97M-V is the main method, and each molecule has the spin that is lowest in it. Open shells are unrestricted, and so is a singlet saddle, pair's complex or molecule with a partly filled d shell, where ωB97X-D3(BJ) finds that lower. Those states were tested for stability only in that functional, from which the others start. The d⁰ molecules of Cr, Ru and Os were tested too, unless a doubt says otherwise, but are taken as open shells only where all four functionals prefer that by 8 kJ/mol or more, since exact exchange favours it. Other singlet molecules are restricted and untested. r²SCAN has no exact exchange, and usually puts barriers too low. Spin–orbit coupling is left out, but for the levels of free O, OH and halogen atoms, which are from separate first-order PBE0 runs in our DFT code.", "thermal_terms": "Ideal gases at 1 bar, of rigid rotors with unscaled harmonic vibrations, each in one conformer. The entropy of modes under about 100 cm⁻¹ is damped by Grimme's formula. All the methods share these terms.", "rates": "Transition-state theory from the free reactants over each saddle, with Eckart's tunnelling. That is in series with their meeting, as hard spheres 5 Å across, and with the products' parting, by detailed balance with such a meeting (or for a single product, with its falling apart at kT/h). They're forward rates, in the limit of high pressure, with any complex in a steady state. An error of 10 kJ/mol changes one eightfold at 300 °C. The shared entropies' error can be tenfold too, and isn't in the spread."}, "known_errors": ["Against measurements on small molecules, ωB97M-V missed three of our five marks. Its reaction enthalpies are off by 7 kJ/mol on average (8%) in 27 cases with no transition metal, which passed, and by 20 (24%) in 14 with one, which missed. Its 16 rates of abstraction are off threefold on average, which passed. Its 12 other rates are off twentyfold, and their changes between like cases by 106%, which missed. The worst are its only two of transition metals: Ti(NMe2)4 with NH3 is ten million times too slow, for no known reason, and Fe(CO)4 with H2, which changes spin, 20,000 times too fast. Its 20 activation energies are off by 7 kJ/mol (42%), which missed. In that order CCSD(T), which lacks that Ti case, is off by 6%, 16%, elevenfold, eightfold and 21%. Four more cases have no calculated rate. Nearly all the rates are of silanes and germanes, and none is of Mo, W, Ru, Rh or Ir, nor of an exchange between centres, a silylation, an addition to an oxo or a transfer of O.", "In 47 random cases with a rate, most of them small, a separate search from other random starts gave one over ten times higher in 1 (2%), by 300,000 times, and over ten times lower in 2.", "DFT refines only the potential's lowest saddle for a stage, unless that fails. "], "molecules": {"Ir(cod)Cp": {"spin": "singlet", "reacting_bonds": ["Ir–C 2.19 Å, order 0.47; summed over that group's 5 donor atoms, 1.99"], "charges_e": ["Ir +0.19"], "dipole_D": 0.89, "symmetry_number": 1}, "SiH4": {"spin": "singlet", "reacting_bonds": ["H–Si 1.48 Å, order 0.96"], "dipole_D": 0.0, "symmetry_number": 12}, "Ir(SiH3)(cod)": {"spin": "singlet", "reacting_bonds": ["Ir–Si 2.38 Å, order 0.93"], "charges_e": ["Ir +0.15"], "dipole_D": 4.33, "symmetry_number": 1}, "CpH": {"spin": "singlet", "reacting_bonds": ["H–C 1.11 Å, order 0.92"], "dipole_D": 0.49, "symmetry_number": 2}}, "reaction_enthalpy_at_298_K_kJ_mol": {"ωB97M-V": 207.0, "PW6B95-D3(BJ)": 196.5, "PBE0-D3(BJ)": 192.0, "r²SCAN-D4": 185.1, "range": "21.9 kJ/mol, 11% of their mean size", "signs": "agree"}, "of_which_zero_point_kJ_mol": 2.0, "reaction_entropy_at_298_K_J_mol_K": 52.0, "ωB97M-V_reaction_free_energy_at_1_bar_kJ_mol": {"100 °C": 187.5, "200 °C": 182.2, "300 °C": 176.7, "400 °C": 171.3}, "paths": [{"whole_spin": "singlet", "tries": 176, "path": "The lowest found. A lower one may exist.", "stages": [{"saddle_between": "the reactants' complex and an intermediate that of the reacting bonds has only the old Ir–C and the new Ir–Si, by descents in DFT", "imaginary_mode_cm-1": "169i", "enthalpy_over_the_free_reactants_at_298_K_kJ_mol": {"ωB97M-V": 104.2, "PW6B95-D3(BJ)": 97.0, "PBE0-D3(BJ)": 94.1, "r²SCAN-D4": 89.5, "range": "14.7 kJ/mol, 15% of their mean size", "signs": "agree"}, "of_which_zero_point_kJ_mol": 4.9, "entropy_at_298_K_J_mol_K": -151.5, "parting": ["Ir–C 2.18 Å, order 0.41; summed over that group's 5 donor atoms, 1.58", "H–Si 1.50 Å, order 0.81"], "forming": ["Ir–Si 2.99 Å, order 0.18", "H–C 2.56 Å, order 0.00"], "charge_on_the_first_reactants_atoms_e": 0.03, "structure_Å": "Ir 0.00 0.00 0.00; C -0.44 -1.37 -1.51; H 0.23 -2.24 -1.48; C 0.14 -0.16 -2.06; H 1.19 -0.23 -2.37; C -0.68 0.87 -2.83; H -1.52 0.37 -3.35; H -0.06 1.30 -3.63; C -1.19 1.98 -1.90; H -2.12 2.44 -2.29; H -0.44 2.79 -1.86; C -1.41 1.49 -0.48; H -1.40 2.28 0.27; C -2.12 0.30 -0.15; H -2.59 0.29 0.84; C -2.82 -0.58 -1.19; H -3.15 0.04 -2.04; H -3.74 -0.99 -0.75; C -1.91 -1.72 -1.66; H -2.14 -2.02 -2.70; H -2.10 -2.62 -1.05; C 2.12 -0.80 1.67; H 2.35 -1.80 2.03; C 2.19 -0.37 0.27; H 2.73 -0.91 -0.52; C 1.91 1.04 0.23; H 2.09 1.73 -0.59; C 1.33 1.35 1.49; H 0.98 2.34 1.80; C 1.59 0.24 2.40; H 1.30 0.21 3.45; Si -0.96 -2.15 1.83; H -0.11 -2.98 0.95; H -0.69 -2.57 3.24; H -2.39 -2.39 1.52; H -0.74 -0.67 1.85"}, {"saddle_between": "an intermediate that of the reacting bonds has only the old Ir–C and the new Ir–Si and the products' complex, by descents on the potential, whose saddle is like this one", "imaginary_mode_cm-1": "748i", "enthalpy_over_the_free_reactants_at_298_K_kJ_mol": {"ωB97M-V": 119.0, "PW6B95-D3(BJ)": 125.4, "PBE0-D3(BJ)": 103.5, "r²SCAN-D4": 102.7, "range": "22.7 kJ/mol, 20% of their mean size", "signs": "agree"}, "of_which_zero_point_kJ_mol": 3.3, "entropy_at_298_K_J_mol_K": -158.8, "parting": ["Ir–C 2.09 Å, order 0.54; summed over that group's 5 donor atoms, 1.62", "H–Si 2.56 Å, order 0.10"], "forming": ["Ir–Si 2.40 Å, order 0.82", "H–C 1.52 Å, order 0.40"], "other_bonds_between_the_two": ["Ir–H 1.71 Å, order 0.49"], "charge_on_the_first_reactants_atoms_e": 0.15, "structure_Å": "Ir 0.00 0.00 0.00; C -0.52 -1.37 -1.56; H 0.29 -2.09 -1.70; C -0.30 -0.08 -2.14; H 0.64 0.05 -2.68; C -1.44 0.81 -2.64; H -2.25 0.18 -3.03; H -1.08 1.40 -3.49; C -1.96 1.76 -1.55; H -3.04 1.98 -1.69; H -1.44 2.72 -1.63; C -1.72 1.23 -0.15; H -1.69 2.01 0.62; C -2.12 -0.08 0.28; H -2.36 -0.19 1.34; C -2.86 -1.05 -0.65; H -3.45 -0.48 -1.39; H -3.59 -1.62 -0.07; C -1.88 -2.00 -1.35; H -2.29 -2.37 -2.31; H -1.74 -2.89 -0.72; C 0.38 0.20 2.16; H -0.40 0.67 2.77; C 0.30 -1.18 1.70; H -0.45 -1.94 1.91; C 1.62 -1.39 1.12; H 1.91 -2.35 0.68; C 2.57 -0.48 1.83; H 3.65 -0.51 1.71; C 1.82 0.48 2.40; H 2.20 1.38 2.90; Si 1.24 2.01 -0.44; H 2.72 1.92 -0.20; H 0.78 3.15 0.41; H 1.63 -0.50 -0.12; H 1.12 2.50 -1.84"}], "lowest_complexes_found": [{"what": "the products' complex", "enthalpy_over_the_free_reactants_at_298_K_kJ_mol": {"ωB97M-V": -12.8, "PW6B95-D3(BJ)": -6.2, "PBE0-D3(BJ)": -21.2, "r²SCAN-D4": -10.6, "range": "15.0 kJ/mol, 118% of their mean size", "signs": "agree"}, "entropy_at_298_K_J_mol_K": -167.0, "parting": ["Ir–C 2.16 Å, order 0.69; summed over that group's 5 donor atoms, 2.23", "H–Si 2.60 Å, order 0.00"], "forming": ["Ir–Si 2.39 Å, order 0.83", "H–C 1.10 Å, order 0.95"], "charge_on_the_first_reactants_atoms_e": 0.12}, {"what": "an intermediate that of the reacting bonds has only the old Ir–C and the new Ir–Si", "enthalpy_over_the_free_reactants_at_298_K_kJ_mol": {"ωB97M-V": 51.9, "PW6B95-D3(BJ)": 48.8, "PBE0-D3(BJ)": 38.9, "r²SCAN-D4": 26.5, "range": "25.4 kJ/mol, 61% of their mean size", "signs": "agree"}, "entropy_at_298_K_J_mol_K": -144.4, "parting": ["Ir–C 2.18 Å, order 0.53; summed over that group's 5 donor atoms, 1.11", "H–Si 2.38 Å, order 0.12"], "forming": ["Ir–Si 2.32 Å, order 1.03", "H–C 2.60 Å, order 0.00"], "other_bonds_between_the_two": ["Ir–H 1.59 Å, order 0.82"], "charge_on_the_first_reactants_atoms_e": 0.13}]}], "rates": {"°C": [100, 200, 300, 400], "log10_rate_constant_cm3_per_molecule_and_s": {"ωB97M-V": [-35.8, -29.6, -25.7, -23.5], "PW6B95-D3(BJ)": [-34.3, -28.7, -25.8, -23.9], "PBE0-D3(BJ)": [-33.7, -27.9, -24.3, -22.3], "r²SCAN-D4": [-32.7, -27.2, -23.9, -22.2], "range": [3.1, 2.4, 1.9, 1.7]}, "ωB97M-V_log10_chance_per_collision": [-26.4, -20.3, -16.4, -14.2], "ωB97M-V_limited_at_300_°C_by": "the products' parting, so this is only a ceiling, and the need to line up can make the real rate far lower", "ωB97M-V_tunnelling_factor_at_the_highest_saddle": [1.0, 1.0, 1.0, 1.0]}, "doubts": ["Some of these results are doubtful; see the notes after them."], "notes_on_the_results": {"doubts": ["DFT didn't confirm the potential's lowest saddle for a stage of the singlet path, so the one given is from its next, which was up to 39 kJ/mol higher."]}, "run_times": ["search over shapes, conformers and spins, with the learned potential OrbMol-v2, 2 runs (25 to 31 atoms): 69 to 260 s each on 16 vCPUs (AMD EPYC, Intel Xeon).", "ωB97X-D3(BJ) relaxations and vibrations, and single points in four functionals, in PySCF (31 atoms): 3,914 s on 16 vCPUs (AMD EPYC).", "search over shapes, conformers and spins, with the learned potential OrbMol-v2, 2 runs (5 to 11 atoms): 13 to 20 s each on 4 vCPUs (AMD EPYC, Intel Xeon).", "ωB97X-D3(BJ) relaxations and vibrations, and single points in four functionals, in PySCF, 2 runs (5 to 11 atoms): 24 to 154 s each on 4 vCPUs (AMD EPYC).", "ωB97X-D3(BJ) relaxations and vibrations, and single points in four functionals, in PySCF (25 atoms): 3,334 s on 8 vCPUs (AMD EPYC).", "search for a reaction's path, with the learned potential OrbMol-v2, 2 runs (36 atoms): 2,594 to 3,022 s each on 16 vCPUs (AMD EPYC).", "ωB97X-D3(BJ) saddle search and vibrations, and single points in four functionals, in PySCF, 2 runs (36 atoms): 5,484 to 18,369 s each on 16 vCPUs (AMD EPYC).", "ωB97X-D3(BJ) descents from a saddle, in PySCF (36 atoms): 8,171 s on 16 vCPUs (Intel Xeon).", "ωB97X-D3(BJ) relaxation of a complex, its vibrations, and single points in four functionals, in PySCF, 2 runs (36 atoms): 6,443 to 8,575 s each on 16 vCPUs (AMD EPYC)."]}